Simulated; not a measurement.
{"series": "Adsorption of SiH2(NHtBu)2 on rutile SnO₂(110)", "what_changes": "how the surface is ended", "about": "These values are gathered from the members' own records, and the series may have further members that aren't given here. A pair of members is compared in the methods that have both. The methods disagree on it if two put it in opposite orders, each by more than any stated margin, and it's otherwise too close to tell if one is within that margin. Signs are counted likewise. A percentage is null where the mean size is within the margin. Agreement between methods doesn't show that they're right.", "quantities": [{"quantity": "adsorption energy, in eV", "methods_and_checks": ["Plane-wave PAW DFT, with one adsorbate in a periodic slab's cell. A learned potential proposed the poses, r²SCAN+rVV10 relaxed the best, and the other functionals took its lowest structure, which they relaxed again on metals and left as it was elsewhere, so another form may be lower in them. Each value is for the lowest structure found in which the adsorbate stays whole, counted from the clean slab and the free adsorbate, and is negative for binding. A member that reacted in every start, or in effect in its lowest structure, is missing. Reactions weren't searched for and no barrier was calculated, so a member with no remark on a lower product may be only metastable too. Members can also differ in their cell, as each one's coverage shows, and unlike surfaces in their slab's thickness and in how fully they're ended."], "members": [{"member": "bare rutile SnO₂(110)", "note": "0.6 per nm²; N bonded to the surface's Sn at 2.36 Å, hydrogen-bonded; the search also met a lower product of a reaction, at -4.60 eV in r²SCAN+rVV10; that product may have a partly filled band, so its energy may depend more than usual on the coverage; its class is unchecked against measurements; its own record has a doubt", "r²SCAN+rVV10": -2.61, "rev-vdW-DF2": -2.19, "RPBE-D3": -1.97, "HSE06-D3": -2.71, "ωB97M-V": -2.69}, {"member": "fluorinated rutile SnO₂(110), with 4.7 terminal F and 4.7 bridging F per nm²", "note": "0.6 per nm²; hydrogen-bonded; on a denser k-mesh than usual; this state may have a partly filled band, so its energy may depend more than usual on the coverage; the search also met a lower product of a reaction, at -3.58 eV in r²SCAN+rVV10; that product may have a partly filled band, so its energy may depend more than usual on the coverage; its class is unchecked against measurements; its own record has a doubt", "r²SCAN+rVV10": -1.4, "rev-vdW-DF2": -1.69, "RPBE-D3": -1.62}, {"member": "hydroxylated rutile SnO₂(110), with 4.7 terminal OH and 4.7 bridging OH per nm²", "note": "0.6 per nm²; hydrogen-bonded; the search also met a lower product of a reaction, at -2.09 eV in r²SCAN+rVV10; that product may have a partly filled band, so its energy may depend more than usual on the coverage; its class is unchecked against measurements; its own record has a doubt", "r²SCAN+rVV10": -0.92, "rev-vdW-DF2": -0.8, "RPBE-D3": -0.82, "HSE06-D3": -0.97, "ωB97M-V": -0.93}], "agreement": {"margin": 0.05, "all methods": {"on_each_member's_sign": {"agree": 3, "disagree": 0}, "on_each_pair's_order": {"agree": 3, "disagree": 0}}, "rev-vdW-DF2 against r²SCAN+rVV10": {"on_each_member's_sign": {"agree": 3, "disagree": 0}, "on_each_pair's_order": {"agree": 3, "disagree": 0}, "mean_difference": 0.0833, "mean_absolute_difference_as_percent_of_the_mean_size": 16.8, "mean_absolute_difference_in_changes_between_members_as_percent_of_their_mean_size": 42.0}, "RPBE-D3 against r²SCAN+rVV10": {"on_each_member's_sign": {"agree": 3, "disagree": 0}, "on_each_pair's_order": {"agree": 3, "disagree": 0}, "mean_difference": 0.173, "mean_absolute_difference_as_percent_of_the_mean_size": 19.5, "mean_absolute_difference_in_changes_between_members_as_percent_of_their_mean_size": 50.9}, "HSE06-D3 against r²SCAN+rVV10": {"on_each_member's_sign": {"agree": 2, "disagree": 0}, "on_each_pair's_order": {"agree": 1, "disagree": 0}, "mean_difference": -0.075, "mean_absolute_difference_as_percent_of_the_mean_size": 4.2, "mean_absolute_difference_in_changes_between_members_as_percent_of_their_mean_size": 3.0}, "ωB97M-V against r²SCAN+rVV10": {"on_each_member's_sign": {"agree": 2, "disagree": 0}, "on_each_pair's_order": {"agree": 1, "disagree": 0}, "mean_difference": -0.045, "mean_absolute_difference_as_percent_of_the_mean_size": 2.5, "mean_absolute_difference_in_changes_between_members_as_percent_of_their_mean_size": 4.1}}}]}